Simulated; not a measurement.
{"series": "Thermal ALD from Cu(hfac)(vtms) and Al(CH3)3 and then H2", "what_changes": "the film or its face", "about": "These values are gathered from the members' own records, and the series may have further members that aren't given here. A pair of members is compared in the methods that have both. The methods disagree on it if two put it in opposite orders, each by more than any stated margin, and it's otherwise too close to tell if one is within that margin. Signs are counted likewise. A percentage is null where the mean size is within the margin. Agreement between methods doesn't show that they're right.", "quantities": [{"quantity": "the lowest temperature at which one dose of the precursor by itself leaves a C atom a nm² in broken ligands, in K", "methods_and_checks": ["Our own mean-field simulations of thermal ALD on one face of the film, every 25 °C from 50 to 650 °C, with rate constants from plane-wave DFT: rev-vdW-DF2's structures and vibrations, and each functional's single points. Doses are 10 Pa of the precursor for 2 s and 100 Pa of each co-reactant for 10 s. optB88-vdW is close kin to rev-vdW-DF2, and RPBE has no dispersion, which can give a molecule a false barrier to landing. The model has only the film's own surface and buries free carbon only where a quantity says so, so it can miss the decomposition that ends a real window. It assumes that by-products never return, so that an uphill cycle can run, that a dose of Si or B limits itself, and that just one layer of a compound film can react in a cycle, and mixes freely. It also assumes that H and a co-reactant's own species don't crowd the precursor's, though in DFT's layers they do. Many windows rest on that, so a note gives rev-vdW-DF2's value with shared crowding where it differs. Each cycle has its own list of steps, whose choice can change a carbon-bearing precursor's growth hundreds of times, and decide whether there is any. A full layer can jam, since a step's products need their whole size in it, which can give a false lack of growth. Growth can be very sensitive to those sizes: making one residue 7% smaller cut one cycle's a hundredfold, and giving fragments that differ only in H their own sizes, in place of one, moved some onsets by over 200 K, in several functionals alike. Growth counts as the film's where it's near its composition, the precursor doesn't go on depositing with its residues, and no one foreign solid stays favoured, with over one atom a nm² of its foreign elements on the face, through all the doses (in unlimited growth, the precursor's) of the last cycle, or of most of the last ones where they swing. One usually is after some dose, so a real film may be impure. Growth doesn't count as self-limited where a longer dose of the precursor, or of a co-reactant with Al or Zn, was found to raise the deposit steeply, to several layers. All four functionals put every checked deposition from a halide, a carbonyl or RuO4 too far uphill, by about half of its enthalpy's mean size, so a lack of growth, or etching, may be false even where they agree. This model missed our pass mark against published processes (70% of each outcome right, and temperatures within 50 K, better than guessing their median and 75% in order). So did an earlier version, whose cases guided its changes. It ran at its own doses, on flat faces, and is fitted to no case, but wasn't built blind to any. Growth counted, self-limited or not, at any temperature that the paper tried, unless one foreign solid stayed favoured. The figures are rev-vdW-DF2's. Its new cases are too few for a pass. Of 6 processes that grew the metal, it grew it in 3, but all of those are just old cases with one more dose. In 6 that grew an oxide or a nitride, it grew no metal, but nothing else either. For 7 precursors, its temperatures of decomposition were a mean 219 K from the published ones (42% of the absolute temperature; +162 K with its sign), or 120 K (23%; +40 K) if their carbon can become graphite, against 85 K for guessing their median. Many of the published ones are only upper bounds, and one is disputed. On the old cases, which are no test of the changes, it grew the metal in 19 of the 24 that did (RPBE in 4, and rev-vdW-DF2 in 2 if every adsorbate crowds every other), and wrongly in 3 of the 11 that didn't. It was off by 78 K (16%; +58 K) in 18 lowest reported temperatures of growth, against 47 K for guessing, and by 267 K (50%; +255 K) in 8 of decomposition, or 126 K (24%; +37 K) with graphite, against 86 K. Temperatures outside 50 to 650 °C count as those ends, and without graphite 9 of the 15 precursors didn't decompose below 650 °C. Most of the processes that grew the metal burn the ligands of Ru, Rh or Ir, and none confirms the model's growth from a chloride, or of a silicide or an aluminide. The model also missed our pass mark on published processes for Co, Cu, Ni, Pt, W and four nitrides, with no silicide or aluminide among them. They were listed beforehand, but the model was then changed after runs on closely related cycles, and a few weren't calculated. In rev-vdW-DF2 it grew the metal in 13 of 15 that did (7 if every adsorbate crowds every other, and 4 in RPBE), though two of those were only a Cu precursor's own decomposition. The count stayed at 13 until more of nitrogen's steps were added, which made it 14, but that came after these results had been seen, so the gain is no test. It grew the metal in just 2 of 12 more that had been set aside as poorer tests. It grew a conducting nitride in 2 of 10 that did, and only from 450 °C. Of 28 that gave an oxide, another nitride or nothing, it wrongly grew the conductor in 11 (4 with that crowding), and nothing in 14. With O₂ or O₃ as the only co-reactant, all 12 processes of Co, Cu, Ni and W really gave oxides, but it gave the metal in 7. It was off by a mean 122 K (23% of the absolute temperature; +89 K with its sign) in 11 lowest reported temperatures of growth, most of all on the nitrides, against 79 K for guessing their median. In 11 temperatures of decomposition, many only bounds and none on Cu or Ni, it was off by 264 K (51%; +264 K), or 135 K (26%; +84 K) with graphite, against 66 K. Those figures count as 650 °C the 2 that didn't grow below that, and the 7 that didn't decompose (1 with graphite)."], "members": [{"member": "η₂-CuAl(001)", "note": "Perhaps lower in rev-vdW-DF2, r²SCAN+rVV10, optB88-vdW and RPBE. As the precursor lands, a ligand already lets go of much of its hold on the metal, so its binding includes that, and its first barriers aren't those of the whole molecule. Whether a search finds such a form is partly chance, and can make similar precursors' binding differ by over 2 eV. The precursor's carbon has no sink in the model's main runs, so any that stays shuts the face, and limits the growth by assumption. A lack of deposition by the precursor alone, or a window's upper end, is therefore no sign that it's stable. In the other limit, if its carbon can also become graphite with no barrier, which may be too easy, the precursor alone still stops up to 650 °C in rev-vdW-DF2. Other residues, or fragments that don't reach bare C, can still shut the face, so that is no sign of stability either. Near or below the simulated amounts of F* and O*, DFT's layers rebuild the face or react, so their saturation is unsure, and a real face may go on reacting.", "rev-vdW-DF2": 323.0, "r²SCAN+rVV10": 323.0, "optB88-vdW": 323.0, "RPBE": 323.0}, {"member": "θ-CuAl₂(001)", "note": "Perhaps lower in rev-vdW-DF2, r²SCAN+rVV10, optB88-vdW and RPBE. The precursor's carbon has no sink in the model's main runs, so any that stays shuts the face, and limits the growth by assumption. A lack of deposition by the precursor alone, or a window's upper end, is therefore no sign that it's stable. In the other limit, if its carbon can also become graphite with no barrier, which may be too easy, the precursor alone still stops up to 650 °C in rev-vdW-DF2. Other residues, or fragments that don't reach bare C, can still shut the face, so that is no sign of stability either. Near or below the simulated amounts of F*, DFT's layers rebuild the face or react, so their saturation is unsure, and a real face may go on reacting.", "rev-vdW-DF2": 323.0, "r²SCAN+rVV10": 323.0, "optB88-vdW": 323.0, "RPBE": 323.0}, {"member": "θ-CuAl₂(101)", "note": "Perhaps lower in rev-vdW-DF2, r²SCAN+rVV10, optB88-vdW and RPBE. As the precursor lands, a ligand already lets go of much of its hold on the metal, so its binding includes that, and its first barriers aren't those of the whole molecule. Whether a search finds such a form is partly chance, and can make similar precursors' binding differ by over 2 eV. The precursor's carbon has no sink in the model's main runs, so any that stays shuts the face, and limits the growth by assumption. A lack of deposition by the precursor alone, or a window's upper end, is therefore no sign that it's stable. In the other limit, if its carbon can also become graphite with no barrier, which may be too easy, the precursor alone still stops up to 650 °C in rev-vdW-DF2. Other residues, or fragments that don't reach bare C, can still shut the face, so that is no sign of stability either. Near or below the simulated amounts of F* and O*, DFT's layers rebuild the face or react, so their saturation is unsure, and a real face may go on reacting.", "rev-vdW-DF2": 323.0, "r²SCAN+rVV10": 323.0, "optB88-vdW": 323.0, "RPBE": 323.0}], "agreement": {"margin": 25.0, "all methods but RPBE": {"on_each_member's_sign": {"agree": 3, "disagree": 0}, "on_each_pair's_order": {"agree": 0, "disagree": 0, "too_close_to_tell": 3}}, "all methods": {"on_each_member's_sign": {"agree": 3, "disagree": 0}, "on_each_pair's_order": {"agree": 0, "disagree": 0, "too_close_to_tell": 3}}, "r²SCAN+rVV10 against rev-vdW-DF2": {"on_each_member's_sign": {"agree": 3, "disagree": 0}, "on_each_pair's_order": {"agree": 0, "disagree": 0, "too_close_to_tell": 3}, "mean_difference": 0.0, "mean_absolute_difference_as_percent_of_the_mean_size": 0.0, "mean_absolute_difference_in_changes_between_members_as_percent_of_their_mean_size": null}, "optB88-vdW against rev-vdW-DF2": {"on_each_member's_sign": {"agree": 3, "disagree": 0}, "on_each_pair's_order": {"agree": 0, "disagree": 0, "too_close_to_tell": 3}, "mean_difference": 0.0, "mean_absolute_difference_as_percent_of_the_mean_size": 0.0, "mean_absolute_difference_in_changes_between_members_as_percent_of_their_mean_size": null}, "RPBE against rev-vdW-DF2": {"on_each_member's_sign": {"agree": 3, "disagree": 0}, "on_each_pair's_order": {"agree": 0, "disagree": 0, "too_close_to_tell": 3}, "mean_difference": 0.0, "mean_absolute_difference_as_percent_of_the_mean_size": 0.0, "mean_absolute_difference_in_changes_between_members_as_percent_of_their_mean_size": null}}}, {"quantity": "the width of the film's window of self-limited growth up to 400 °C, in K (25 for each temperature in it)", "methods_and_checks": ["Our own mean-field simulations of thermal ALD on one face of the film, every 25 °C from 50 to 650 °C, with rate constants from plane-wave DFT: rev-vdW-DF2's structures and vibrations, and each functional's single points. Doses are 10 Pa of the precursor for 2 s and 100 Pa of each co-reactant for 10 s. optB88-vdW is close kin to rev-vdW-DF2, and RPBE has no dispersion, which can give a molecule a false barrier to landing. The model has only the film's own surface and buries free carbon only where a quantity says so, so it can miss the decomposition that ends a real window. It assumes that by-products never return, so that an uphill cycle can run, that a dose of Si or B limits itself, and that just one layer of a compound film can react in a cycle, and mixes freely. It also assumes that H and a co-reactant's own species don't crowd the precursor's, though in DFT's layers they do. Many windows rest on that, so a note gives rev-vdW-DF2's value with shared crowding where it differs. Each cycle has its own list of steps, whose choice can change a carbon-bearing precursor's growth hundreds of times, and decide whether there is any. A full layer can jam, since a step's products need their whole size in it, which can give a false lack of growth. Growth can be very sensitive to those sizes: making one residue 7% smaller cut one cycle's a hundredfold, and giving fragments that differ only in H their own sizes, in place of one, moved some onsets by over 200 K, in several functionals alike. Growth counts as the film's where it's near its composition, the precursor doesn't go on depositing with its residues, and no one foreign solid stays favoured, with over one atom a nm² of its foreign elements on the face, through all the doses (in unlimited growth, the precursor's) of the last cycle, or of most of the last ones where they swing. One usually is after some dose, so a real film may be impure. Growth doesn't count as self-limited where a longer dose of the precursor, or of a co-reactant with Al or Zn, was found to raise the deposit steeply, to several layers. All four functionals put every checked deposition from a halide, a carbonyl or RuO4 too far uphill, by about half of its enthalpy's mean size, so a lack of growth, or etching, may be false even where they agree. This model missed our pass mark against published processes (70% of each outcome right, and temperatures within 50 K, better than guessing their median and 75% in order). So did an earlier version, whose cases guided its changes. It ran at its own doses, on flat faces, and is fitted to no case, but wasn't built blind to any. Growth counted, self-limited or not, at any temperature that the paper tried, unless one foreign solid stayed favoured. The figures are rev-vdW-DF2's. Its new cases are too few for a pass. Of 6 processes that grew the metal, it grew it in 3, but all of those are just old cases with one more dose. In 6 that grew an oxide or a nitride, it grew no metal, but nothing else either. For 7 precursors, its temperatures of decomposition were a mean 219 K from the published ones (42% of the absolute temperature; +162 K with its sign), or 120 K (23%; +40 K) if their carbon can become graphite, against 85 K for guessing their median. Many of the published ones are only upper bounds, and one is disputed. On the old cases, which are no test of the changes, it grew the metal in 19 of the 24 that did (RPBE in 4, and rev-vdW-DF2 in 2 if every adsorbate crowds every other), and wrongly in 3 of the 11 that didn't. It was off by 78 K (16%; +58 K) in 18 lowest reported temperatures of growth, against 47 K for guessing, and by 267 K (50%; +255 K) in 8 of decomposition, or 126 K (24%; +37 K) with graphite, against 86 K. Temperatures outside 50 to 650 °C count as those ends, and without graphite 9 of the 15 precursors didn't decompose below 650 °C. Most of the processes that grew the metal burn the ligands of Ru, Rh or Ir, and none confirms the model's growth from a chloride, or of a silicide or an aluminide. The model also missed our pass mark on published processes for Co, Cu, Ni, Pt, W and four nitrides, with no silicide or aluminide among them. They were listed beforehand, but the model was then changed after runs on closely related cycles, and a few weren't calculated. In rev-vdW-DF2 it grew the metal in 13 of 15 that did (7 if every adsorbate crowds every other, and 4 in RPBE), though two of those were only a Cu precursor's own decomposition. The count stayed at 13 until more of nitrogen's steps were added, which made it 14, but that came after these results had been seen, so the gain is no test. It grew the metal in just 2 of 12 more that had been set aside as poorer tests. It grew a conducting nitride in 2 of 10 that did, and only from 450 °C. Of 28 that gave an oxide, another nitride or nothing, it wrongly grew the conductor in 11 (4 with that crowding), and nothing in 14. With O₂ or O₃ as the only co-reactant, all 12 processes of Co, Cu, Ni and W really gave oxides, but it gave the metal in 7. It was off by a mean 122 K (23% of the absolute temperature; +89 K with its sign) in 11 lowest reported temperatures of growth, most of all on the nitrides, against 79 K for guessing their median. In 11 temperatures of decomposition, many only bounds and none on Cu or Ni, it was off by 264 K (51%; +264 K), or 135 K (26%; +84 K) with graphite, against 66 K. Those figures count as 650 °C the 2 that didn't grow below that, and the 7 that didn't decompose (1 with graphite)."], "members": [{"member": "η₂-CuAl(001)", "note": "As the precursor lands, a ligand already lets go of much of its hold on the metal, so its binding includes that, and its first barriers aren't those of the whole molecule. Whether a search finds such a form is partly chance, and can make similar precursors' binding differ by over 2 eV. The precursor's carbon has no sink in the model's main runs, so any that stays shuts the face, and limits the growth by assumption. A lack of deposition by the precursor alone, or a window's upper end, is therefore no sign that it's stable. In the other limit, if its carbon can also become graphite with no barrier, which may be too easy, the precursor alone still stops up to 650 °C in rev-vdW-DF2. Other residues, or fragments that don't reach bare C, can still shut the face, so that is no sign of stability either. Near or below the simulated amounts of F* and O*, DFT's layers rebuild the face or react, so their saturation is unsure, and a real face may go on reacting.", "rev-vdW-DF2": 0.0, "r²SCAN+rVV10": 0.0, "optB88-vdW": 0.0, "RPBE": 0.0}, {"member": "θ-CuAl₂(001)", "note": "The precursor's carbon has no sink in the model's main runs, so any that stays shuts the face, and limits the growth by assumption. A lack of deposition by the precursor alone, or a window's upper end, is therefore no sign that it's stable. In the other limit, if its carbon can also become graphite with no barrier, which may be too easy, the precursor alone still stops up to 650 °C in rev-vdW-DF2. Other residues, or fragments that don't reach bare C, can still shut the face, so that is no sign of stability either. Near or below the simulated amounts of F*, DFT's layers rebuild the face or react, so their saturation is unsure, and a real face may go on reacting.", "rev-vdW-DF2": 0.0, "r²SCAN+rVV10": 0.0, "optB88-vdW": 0.0, "RPBE": 0.0}, {"member": "θ-CuAl₂(101)", "note": "As the precursor lands, a ligand already lets go of much of its hold on the metal, so its binding includes that, and its first barriers aren't those of the whole molecule. Whether a search finds such a form is partly chance, and can make similar precursors' binding differ by over 2 eV. The precursor's carbon has no sink in the model's main runs, so any that stays shuts the face, and limits the growth by assumption. A lack of deposition by the precursor alone, or a window's upper end, is therefore no sign that it's stable. In the other limit, if its carbon can also become graphite with no barrier, which may be too easy, the precursor alone still stops up to 650 °C in rev-vdW-DF2. Other residues, or fragments that don't reach bare C, can still shut the face, so that is no sign of stability either. Near or below the simulated amounts of F* and O*, DFT's layers rebuild the face or react, so their saturation is unsure, and a real face may go on reacting.", "rev-vdW-DF2": 0.0, "r²SCAN+rVV10": 0.0, "optB88-vdW": 0.0, "RPBE": 0.0}], "agreement": {"margin": 25.0, "all methods but RPBE": {"on_each_member's_sign": {"agree": 0, "disagree": 0, "too_close_to_tell": 3}, "on_each_pair's_order": {"agree": 0, "disagree": 0, "too_close_to_tell": 3}}, "all methods": {"on_each_member's_sign": {"agree": 0, "disagree": 0, "too_close_to_tell": 3}, "on_each_pair's_order": {"agree": 0, "disagree": 0, "too_close_to_tell": 3}}, "r²SCAN+rVV10 against rev-vdW-DF2": {"on_each_member's_sign": {"agree": 0, "disagree": 0, "too_close_to_tell": 3}, "on_each_pair's_order": {"agree": 0, "disagree": 0, "too_close_to_tell": 3}, "mean_difference": 0.0, "mean_absolute_difference_as_percent_of_the_mean_size": null, "mean_absolute_difference_in_changes_between_members_as_percent_of_their_mean_size": null}, "optB88-vdW against rev-vdW-DF2": {"on_each_member's_sign": {"agree": 0, "disagree": 0, "too_close_to_tell": 3}, "on_each_pair's_order": {"agree": 0, "disagree": 0, "too_close_to_tell": 3}, "mean_difference": 0.0, "mean_absolute_difference_as_percent_of_the_mean_size": null, "mean_absolute_difference_in_changes_between_members_as_percent_of_their_mean_size": null}, "RPBE against rev-vdW-DF2": {"on_each_member's_sign": {"agree": 0, "disagree": 0, "too_close_to_tell": 3}, "on_each_pair's_order": {"agree": 0, "disagree": 0, "too_close_to_tell": 3}, "mean_difference": 0.0, "mean_absolute_difference_as_percent_of_the_mean_size": null, "mean_absolute_difference_in_changes_between_members_as_percent_of_their_mean_size": null}}}]}